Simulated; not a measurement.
{"material": "R-3c Ga₂O₃(0001) on P6₃/mmc WSe₂(0001)", "family": "junctions of semiconductors and insulators", "design": {"substrate": "WSe2", "film": "Ga2O3 R-3c", "fit": 1}, "method": "One abrupt interface between two stoichiometric slabs in vacuum, at 0 K, with the film strained to the substrate. Indices are on the axes of each space group's standard setting. Each crystal was relaxed beforehand in r²SCAN+rVV10 in VASP. The learned potential PET-MAD ranked its faces and endings, and with D3 chose the arrangement, and but for magnetic metals and some other magnets set the film's thinning and inner displacements and each slab's far face, which DFT holds as they are. r²SCAN+rVV10 in our DFT code (PAW, 480 eV, dipole correction) relaxed up to 6 Å on each side of the interface, and the same atoms of each slab alone, for up to three pairs of endings. The values are those of the pair with the highest work of separation less the cost of its two cuts, which is the potential's less what the bare slabs gain in DFT. Band edges are those of the unstrained bulk crystals in HSE06, plus any spin–orbit shift from r²SCAN in VASP, lined up by the atoms' potentials in each slab's middle, and followed to the interface along any field there.", "check_against_measurements": {"summary": "The valence offsets were compared with published measurements on 103 pairs, whatever face was measured, and the conduction offsets on 40, many of them derived from measured gaps. They were 0.91 and 0.93 eV off (root mean square). Half of the valence offsets were within 0.38 eV, but 19 missed by over 1 eV, and the worst by 3.9 eV. Sorted afterwards, those with a face that is said to be made neutral by a partly filled plane, or with a warning of a field, did no better than predicting no change, and those with a gap of over 6 eV were about 1.2 eV off. The work and the dipole are unchecked. About a fifth of the library was added after this comparison: most of its magnets, ordered alloys and semimetals, every crystal of over 24 atoms, and those with Pr, Nd or a noble gas.", "properties": {"valence offset": {"bar": "missed, with a mean error in a change of 0.92 eV, against a bar of 0.35 and 1.76 for predicting no change", "least_change_taken_as_resolved": "0.95 eV"}, "conduction offset": {"bar": "missed, with a mean error in a change of 0.70 eV, against a bar of 0.35 and 1.42 for predicting no change", "least_change_taken_as_resolved": "0.95 eV"}}}, "known_limit": "Our DFT code often warns that a k-mesh, which is shifted off Γ, lacks the crystal's symmetry. For 107 bulk crystals with that warning, the HSE06 gaps were within 0.1 eV of VASP's. Its effect on the slabs is untested.", "warnings": ["Nothing tests how far the two crystals would react in time, or whether this interface could be grown. Other faces, endings or oxygen contents can give very different values."], "substrate": {"formula": "WSe2", "space_group": "P6_3/mmc", "lattice_lengths_A": [3.299, 3.299, 13.083], "face": "(0001)", "cells_in_the_ending": 1, "outer_planes_before_relaxing": "Se, W at 1.7 Å", "on_the_relaxed_bare_face": "each element's outermost atom lies at a depth of 0.0 Å for Se and 1.7 Å for W", "hse06_gap_eV": 1.42, "r2scan_rvv10_gap_without_spin_orbit_coupling_eV": 1.12, "spin_orbit_coupling_included": true, "bare_ionisation_energy_eV": 5.12, "bare_electron_affinity_eV": 3.7}, "film": {"formula": "Ga2O3", "space_group": "R-3c", "lattice_lengths_A": [4.985, 4.985, 13.421], "face": "(0001)", "cells_in_the_ending": 1, "outer_planes_before_relaxing": "Ga, O₃ at 0.8 Å, Ga at 1.6 Å, Ga at 2.2 Å", "on_the_relaxed_bare_face": "each element's outermost atom lies at a depth of 0.0 Å for Ga and 0.1 Å for O", "note": "The lattice lengths are the unstrained crystal's, and the bare levels the strained film's.", "hse06_gap_eV": 4.63, "r2scan_rvv10_gap_without_spin_orbit_coupling_eV": 3.53, "spin_orbit_coupling_included": true, "bare_ionisation_energy_eV": 8.07, "bare_electron_affinity_eV": 3.43}, "fit": "3 cells of Ga₂O₃(0001) on 7 of WSe₂(0001), with [1-100] along [5-4-10], in 66.0 Å² and 204 atoms; the film is strained by +1.1% and +1.1% in the plane and −0.7% along its normal", "values": {"valence_offset_eV": -2.19, "conduction_offset_eV": 1.03, "work_of_separation_J_per_m2": 0.44, "shortest_distance_across_A": 2.86, "interface_dipole_eV": 0.76, "alignment": "straddling (type I), with the lower conduction edge in WSe₂ and the higher valence edge in WSe₂"}, "standard_errors": {}, "definitions": {"valence_offset_eV": "The film's valence edge less the substrate's.", "conduction_offset_eV": "The film's conduction edge less the substrate's.", "work_of_separation_J_per_m2": "The energy to part the interface into two relaxed slabs, with the film still strained.", "shortest_distance_across_A": "The shortest distance between an atom of the substrate and one of the film.", "interface_dipole_eV": "How far joining raises the film's levels against the substrate's, from where a common vacuum level puts them."}, "search": ["the learned potential PET-MAD, with D3's dispersion, relaxed 32 placings, and has a work of separation of 0.50 J/m² for this one", "WSe₂ ends, before relaxing and in one cell of its face, in Se, W at 1.7 Å", "Ga₂O₃ ends, before relaxing and in one cell of its face, in Ga, O₃ at 0.8 Å, Ga at 1.6 Å, Ga at 2.2 Å"], "other_endings": [], "bonding": "shortest distance across 2.86 Å (Ga–Se, the film's atom first); contacts within 1.17 times their covalent radii and 0.7 Å of both atoms' shortest: none", "structure": {"cell_A": [[-1.65, 8.572, 0.0], [-6.599, -5.715, 0.0], [0.0, 0.0, 56.0]], "symbols": "Se W Se Se W Se Se W Se Se W Se Se W Se Se W Se Se W Se Se W Se Se W Se Se W Se Se W Se Se W Se Se W Se Se W Se Se W Se Se W Se Se W Se Se W Se Se W Se Se W Se Se W Se Se W Se Se W Se Se W Se Se W Se Se W Se Se W Se Se W Se Ga O O O Ga Ga O O O Ga Ga O O O Ga Ga O O O Ga Ga O O O Ga Ga O O O Ga Ga O O O Ga Ga O O O Ga Ga O O O Ga Ga O O O Ga Ga O O O Ga Ga O O O Ga Ga O O O Ga Ga O O O Ga Ga O O O Ga Ga O O O Ga Ga O O O Ga Ga O O O Ga Ga O O O Ga Ga O O O Ga Ga O O O Ga Ga O O O Ga Ga O O O Ga Ga O O O Ga", "substrate_atoms": 84, "positions_from_the_learned_potential_A": [[-3.29, -1.91, 7.06], [-4.95, -0.96, 8.73], [-3.3, -1.91, 10.39], [-4.95, -0.95, 13.7], [-3.3, -1.9, 15.37], [-4.95, -0.95, 17.04], [-3.3, -1.9, 20.25], [-4.95, -0.95, 21.91], [-3.3, -1.9, 23.58], [-4.94, -0.98, 26.89], [-3.3, -1.93, 28.57], [-4.96, -0.97, 30.22], [-4.94, 0.95, 7.06], [-6.59, 1.9, 8.73], [-4.95, 0.95, 10.39], [-6.6, 1.9, 13.7], [-4.95, 0.95, 15.37], [-6.6, 1.9, 17.04], [-4.95, 0.95, 20.25], [-6.6, 1.9, 21.91], [-4.95, 0.95, 23.58], [-6.6, 1.88, 26.88], [-4.96, 0.93, 28.55], [-6.6, 1.88, 30.22], [-1.64, 0.95, 7.06], [-3.3, 1.9, 8.73], [-1.65, 0.95, 10.39], [-3.3, 1.9, 13.7], [-1.65, 0.95, 15.37], [-3.3, 1.9, 17.04], [-1.65, 0.95, 20.25], [-3.3, 1.9, 21.91], [-1.65, 0.95, 23.58], [-3.3, 1.88, 26.89], [-1.64, 0.94, 28.55], [-3.3, 1.88, 30.2], [-3.29, 3.8, 7.06], [-4.95, 4.76, 8.73], [-3.3, 3.8, 10.39], [-4.95, 4.76, 13.7], [-3.3, 3.81, 15.37], [-4.95, 4.76, 17.04], [-3.3, 3.81, 20.25], [-4.95, 4.76, 21.91], [-3.3, 3.81, 23.58], [-4.95, 4.75, 26.89], [-3.3, 3.78, 28.54], [-4.96, 4.71, 30.21], [-6.59, 3.8, 7.06], [-6.59, -3.82, 8.73], [-6.59, 3.8, 10.39], [-6.6, -3.81, 13.7], [-6.6, 3.81, 15.37], [-6.6, -3.81, 17.04], [-6.6, 3.81, 20.25], [-6.6, -3.81, 21.91], [-6.6, 3.81, 23.58], [-6.6, -3.83, 26.88], [-6.6, 3.78, 28.54], [-6.59, -3.82, 30.21], [-6.59, -1.91, 7.06], [-1.65, 4.76, 8.73], [-6.59, -1.91, 10.39], [-1.65, 4.76, 13.7], [-6.6, -1.9, 15.37], [-1.65, 4.76, 17.04], [-6.6, -1.9, 20.25], [-1.65, 4.76, 21.91], [-6.6, -1.9, 23.58], [-1.65, 4.74, 26.88], [-6.6, -1.93, 28.54], [-1.66, 4.74, 30.2], [-1.64, 6.66, 7.06], [-1.65, -0.96, 8.73], [-1.65, 6.66, 10.39], [-1.65, -0.95, 13.7], [-1.65, 6.67, 15.37], [-1.65, -0.95, 17.04], [-1.65, 6.67, 20.25], [-1.65, -0.95, 21.91], [-1.65, 6.67, 23.58], [-1.66, -0.98, 26.9], [-1.64, 6.64, 28.55], [-1.63, -0.97, 30.21], [-1.24, -0.39, 48.94], [-3.42, 6.48, 48.82], [-7.76, 2.86, 48.83], [-5.75, 4.72, 48.83], [-3.44, -2.3, 47.96], [-2.34, 5.32, 47.6], [-4.07, 5.1, 46.61], [-2.94, -0.82, 46.61], [-4.97, -2.59, 46.61], [-1.25, -0.39, 45.76], [-3.44, -2.3, 45.19], [-2.25, 0.77, 44.37], [-3.39, 6.73, 44.37], [-7.99, 2.75, 44.37], [-2.35, 5.32, 43.56], [-1.25, -0.39, 42.96], [-3.0, -0.6, 42.15], [-1.84, 6.77, 42.15], [-3.85, 5.04, 42.15], [-3.44, -2.3, 41.34], [-2.34, 5.32, 40.74], [-4.45, -1.14, 39.93], [-5.59, 4.83, 39.93], [-3.59, 6.56, 39.93], [-1.25, -0.39, 39.12], [-3.44, -2.3, 38.52], [-1.9, 7.02, 37.71], [-0.74, 1.05, 37.71], [-2.75, -0.68, 37.71], [-2.35, 5.33, 36.9], [-1.24, -0.39, 36.32], [-3.36, 6.5, 35.48], [-7.79, 2.9, 35.48], [-5.76, 4.66, 35.46], [-3.44, -2.29, 34.5], [-2.32, 5.32, 34.14], [-3.99, 5.14, 33.26], [-3.0, -0.78, 33.26], [-4.98, -2.67, 33.24], [-1.26, -0.42, 33.01], [-4.54, 3.42, 48.94], [-5.07, 1.72, 48.82], [-2.81, 3.81, 48.83], [-7.4, -0.04, 48.83], [-6.74, 1.51, 47.96], [-3.99, 0.56, 47.6], [-5.72, 0.34, 46.61], [-6.24, 2.99, 46.61], [-1.67, 6.93, 46.61], [-4.54, 3.42, 45.76], [-6.74, 1.51, 45.19], [-5.55, 4.58, 44.37], [-5.04, 1.97, 44.37], [-3.04, 3.71, 44.37], [-3.99, 0.56, 43.56], [-4.54, 3.42, 42.96], [-6.29, 3.21, 42.15], [-3.49, 2.0, 42.15], [-5.5, 0.27, 42.15], [-6.74, 1.51, 41.34], [-3.99, 0.56, 40.74], [-7.75, 2.67, 39.93], [-7.24, 0.07, 39.93], [-5.24, 1.8, 39.93], [-4.54, 3.42, 39.12], [-6.74, 1.51, 38.52], [-3.55, 2.26, 37.71], [-4.04, 4.86, 37.71], [-6.05, 3.13, 37.71], [-3.99, 0.56, 36.91], [-4.54, 3.42, 36.33], [-5.02, 1.74, 35.47], [-2.85, 3.85, 35.47], [-7.41, -0.09, 35.47], [-6.75, 1.52, 34.49], [-4.0, 0.57, 34.15], [-5.67, 0.37, 33.25], [-6.28, 3.03, 33.25], [-1.68, 6.87, 33.25], [-4.55, 3.45, 33.14], [-6.19, -1.34, 48.94], [-6.72, -3.04, 48.82], [-4.46, -0.95, 48.83], [-2.46, 0.91, 48.83], [-1.8, 2.46, 47.96], [-5.64, -4.2, 47.6], [-0.77, 1.29, 46.61], [-1.29, 3.94, 46.61], [-3.32, 2.17, 46.61], [-6.19, -1.34, 45.76], [-1.8, 2.47, 45.19], [-7.2, -0.19, 44.37], [-6.69, -2.79, 44.37], [-4.69, -1.06, 44.37], [-5.64, -4.2, 43.56], [-6.19, -1.34, 42.96], [-1.35, 4.17, 42.15], [-5.14, -2.76, 42.15], [-0.55, 1.23, 42.15], [-1.8, 2.47, 41.34], [-5.64, -4.2, 40.74], [-2.8, 3.62, 39.93], [-2.29, 1.02, 39.93], [-6.89, -2.96, 39.93], [-6.19, -1.34, 39.12], [-1.8, 2.47, 38.52], [-5.2, -2.51, 37.71], [-5.69, 0.1, 37.71], [-1.1, 4.09, 37.71], [-5.64, -4.21, 36.9], [-6.2, -1.35, 36.32], [-6.66, -3.03, 35.47], [-4.51, -0.92, 35.47], [-2.47, 0.86, 35.48], [-1.79, 2.46, 34.5], [-5.66, -4.21, 34.13], [-0.74, 1.28, 33.26], [-1.3, 3.97, 33.27], [-3.34, 2.14, 33.29], [-6.17, -1.34, 33.1]], "relaxed_positions_A": [[-3.29, -1.91, 7.06], [-4.95, -0.96, 8.73], [-3.3, -1.91, 10.39], [-4.95, -0.95, 13.7], [-3.3, -1.9, 15.37], [-4.95, -0.95, 17.04], [-3.3, -1.9, 20.25], [-4.95, -0.95, 21.91], [-3.3, -1.9, 23.58], [-4.94, -0.98, 26.88], [-3.3, -1.93, 28.56], [-4.97, -0.97, 30.21], [-4.94, 0.95, 7.06], [-6.59, 1.9, 8.73], [-4.95, 0.95, 10.39], [-6.6, 1.9, 13.7], [-4.95, 0.95, 15.37], [-6.6, 1.9, 17.04], [-4.95, 0.95, 20.25], [-6.6, 1.9, 21.91], [-4.95, 0.95, 23.58], [-6.6, 1.88, 26.86], [-4.95, 0.94, 28.53], [-6.6, 1.88, 30.21], [-1.64, 0.95, 7.06], [-3.3, 1.9, 8.73], [-1.65, 0.95, 10.39], [-3.3, 1.9, 13.7], [-1.65, 0.95, 15.37], [-3.3, 1.9, 17.04], [-1.65, 0.95, 20.25], [-3.3, 1.9, 21.91], [-1.65, 0.95, 23.58], [-3.3, 1.89, 26.86], [-1.64, 0.95, 28.53], [-3.3, 1.89, 30.19], [-3.29, 3.8, 7.06], [-4.95, 4.76, 8.73], [-3.3, 3.8, 10.39], [-4.95, 4.76, 13.7], [-3.3, 3.81, 15.37], [-4.95, 4.76, 17.04], [-3.3, 3.81, 20.25], [-4.95, 4.76, 21.91], [-3.3, 3.81, 23.58], [-4.95, 4.75, 26.88], [-3.3, 3.79, 28.53], [-4.96, 4.72, 30.21], [-6.59, 3.8, 7.06], [-6.59, -3.82, 8.73], [-6.59, 3.8, 10.39], [-6.6, -3.81, 13.7], [-6.6, 3.81, 15.37], [-6.6, -3.81, 17.04], [-6.6, 3.81, 20.25], [-6.6, -3.81, 21.91], [-6.6, 3.81, 23.58], [-6.6, -3.83, 26.86], [-6.6, 3.78, 28.53], [-6.59, -3.82, 30.2], [-6.59, -1.91, 7.06], [-1.65, 4.76, 8.73], [-6.59, -1.91, 10.39], [-1.65, 4.76, 13.7], [-6.6, -1.9, 15.37], [-1.65, 4.76, 17.04], [-6.6, -1.9, 20.25], [-1.65, 4.76, 21.91], [-6.6, -1.9, 23.58], [-1.65, 4.75, 26.86], [-6.6, -1.93, 28.53], [-1.65, 4.75, 30.2], [-1.64, 6.66, 7.06], [-1.65, -0.96, 8.73], [-1.65, 6.66, 10.39], [-1.65, -0.95, 13.7], [-1.65, 6.67, 15.37], [-1.65, -0.95, 17.04], [-1.65, 6.67, 20.25], [-1.65, -0.95, 21.91], [-1.65, 6.67, 23.58], [-1.66, -0.97, 26.89], [-1.63, 6.65, 28.53], [-1.62, -0.96, 30.2], [-1.24, -0.39, 48.92], [-3.42, 6.48, 48.81], [-7.76, 2.86, 48.81], [-5.75, 4.72, 48.81], [-3.44, -2.3, 47.95], [-2.34, 5.32, 47.58], [-4.07, 5.1, 46.6], [-2.94, -0.82, 46.59], [-4.97, -2.59, 46.6], [-1.25, -0.39, 45.75], [-3.44, -2.3, 45.18], [-2.25, 0.77, 44.36], [-3.39, 6.73, 44.36], [-7.99, 2.75, 44.36], [-2.34, 5.32, 43.55], [-1.24, -0.39, 42.95], [-2.99, -0.6, 42.14], [-1.84, 6.77, 42.14], [-3.85, 5.04, 42.14], [-3.44, -2.3, 41.33], [-2.34, 5.32, 40.73], [-4.45, -1.14, 39.91], [-5.59, 4.83, 39.92], [-3.59, 6.56, 39.92], [-1.24, -0.39, 39.1], [-3.44, -2.3, 38.51], [-1.9, 7.02, 37.71], [-0.74, 1.05, 37.7], [-2.75, -0.68, 37.71], [-2.35, 5.33, 36.89], [-1.24, -0.39, 36.3], [-3.36, 6.5, 35.48], [-7.79, 2.9, 35.48], [-5.76, 4.66, 35.46], [-3.44, -2.29, 34.49], [-2.32, 5.32, 34.13], [-3.99, 5.14, 33.26], [-3.0, -0.78, 33.26], [-4.98, -2.67, 33.25], [-1.27, -0.43, 32.99], [-4.54, 3.42, 48.92], [-5.07, 1.72, 48.81], [-2.81, 3.81, 48.81], [-7.4, -0.04, 48.81], [-6.74, 1.51, 47.95], [-3.99, 0.56, 47.58], [-5.72, 0.34, 46.6], [-6.24, 2.98, 46.59], [-1.67, 6.93, 46.6], [-4.54, 3.42, 45.75], [-6.74, 1.51, 45.18], [-5.55, 4.58, 44.36], [-5.04, 1.97, 44.36], [-3.04, 3.71, 44.36], [-3.99, 0.56, 43.55], [-4.54, 3.42, 42.95], [-6.29, 3.21, 42.14], [-3.49, 2.0, 42.14], [-5.5, 0.27, 42.14], [-6.74, 1.51, 41.33], [-3.99, 0.56, 40.73], [-7.74, 2.67, 39.91], [-7.24, 0.07, 39.92], [-5.24, 1.8, 39.92], [-4.54, 3.42, 39.1], [-6.74, 1.51, 38.51], [-3.55, 2.26, 37.71], [-4.04, 4.86, 37.71], [-6.05, 3.14, 37.71], [-3.99, 0.56, 36.89], [-4.54, 3.42, 36.32], [-5.02, 1.74, 35.48], [-2.84, 3.85, 35.48], [-7.41, -0.09, 35.47], [-6.75, 1.52, 34.48], [-3.99, 0.57, 34.14], [-5.67, 0.37, 33.26], [-6.28, 3.03, 33.25], [-1.68, 6.87, 33.25], [-4.55, 3.45, 33.16], [-6.19, -1.34, 48.92], [-6.72, -3.04, 48.81], [-4.46, -0.95, 48.81], [-2.45, 0.91, 48.81], [-1.79, 2.46, 47.95], [-5.64, -4.2, 47.58], [-0.77, 1.29, 46.6], [-1.29, 3.94, 46.59], [-3.32, 2.17, 46.6], [-6.19, -1.34, 45.75], [-1.79, 2.47, 45.18], [-7.2, -0.19, 44.36], [-6.69, -2.79, 44.36], [-4.69, -1.06, 44.36], [-5.64, -4.2, 43.55], [-6.19, -1.35, 42.95], [-1.34, 4.17, 42.14], [-5.14, -2.76, 42.14], [-0.55, 1.23, 42.14], [-1.79, 2.47, 41.33], [-5.64, -4.2, 40.73], [-2.8, 3.62, 39.91], [-2.29, 1.02, 39.92], [-6.89, -2.96, 39.92], [-6.19, -1.35, 39.1], [-1.79, 2.46, 38.51], [-5.2, -2.51, 37.7], [-5.69, 0.1, 37.7], [-1.1, 4.09, 37.7], [-5.64, -4.21, 36.89], [-6.2, -1.35, 36.32], [-6.67, -3.04, 35.47], [-4.51, -0.92, 35.47], [-2.48, 0.86, 35.49], [-1.79, 2.46, 34.49], [-5.67, -4.21, 34.12], [-0.75, 1.27, 33.26], [-1.3, 3.96, 33.27], [-3.34, 2.14, 33.29], [-6.17, -1.34, 33.11]], "largest_force_eV_per_A": 0.067}, "run_times": ["structure search with the learned potential PET-MAD and D3 (204 atoms): 400 s on 16 vCPUs (Intel Xeon).", "r²SCAN+rVV10 potentials and edges of a bulk crystal in our DFT code, 2 runs (6 to 10 atoms): 5 to 6 s each on 16 vCPUs (AMD EPYC).", "HSE06 band edges of a bulk crystal in our DFT code, 2 runs (6 to 10 atoms): 7 to 15 s each on 16 vCPUs (AMD EPYC).", "r²SCAN+rVV10 relaxation of a slab in our DFT code, 3 runs (84 to 204 atoms): 60 to 330 s each on 16 vCPUs (AMD EPYC).", "r²SCAN+rVV10 single point of a slab in our DFT code (204 atoms): 758 s on 60 vCPUs (Intel Xeon).", "r²SCAN+rVV10 single point of a slab in our DFT code, 2 runs (84 to 120 atoms): 90 to 121 s each on 16 vCPUs (AMD EPYC)."]}